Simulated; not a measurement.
{"formula": "Li6AtBr5", "space_group": "C2/m", "property": "orbital make-up of the electronic states", "method": {"name": "r²SCAN, with Löwdin's projections of the states", "program": "our DFT code", "known_error": "In our tests on 61 crystals, our DFT code and VASP agreed within 0.05 eV on a centre and 1 point on a share nine times in ten, but another choice of orbitals often changes a share by 10 to 60% of itself, and typically moves a centre by 0.1 eV, or by 0.3 for an early metal's d and 0.7 for a metal's p."}, "notes": ["Our DFT code projects the states on free atoms' orbitals, made orthogonal by Löwdin's method, and our own script averages over energy, so counts and shares are approximate.", "A shell's centre is the mean energy of the middle 80% of its filled states, over all its element's atoms, and its marks are the means around their 10% and 90% points. Its count includes its share of the bonds, so a formally empty shell has one too.", "Energies are from the valence-band top, and states are counted down to −17 eV. A shell may have gaps between its marks, so its centre is a mean and needn't be a level. Weight in a distant band can pull a mark far out, and the centre too.", "The shares of the highest filled and the lowest empty state are means over any states that are degenerate with them. Those within 0.3 eV can differ, since a flatter band nearby can outweigh that state.", "These states are calculated without spin–orbit coupling, which would split At 6p and Br 4p.", "The remaining notes are on the crystal's structure and ground state.", "Nearly all the compounds of At from which the hull is built are copies of like elements' compounds, so a missing competing phase is likelier than usual.", "Spin–orbit coupling, left out unless a result names it, is strong in At. In our r²SCAN tests it raised four astatides' formation energies by 0.2 eV per At atom, lowered KAtF₄'s by as much, and narrowed the astatides' gaps by up to 0.9 eV.", "The gap in r²SCAN is typically 20 to 30% too narrow, by our tests.", "With spin–orbit coupling a gap in r²SCAN is usually too narrow, so it needn't be nearer the real one than the gap without."], "caution": "Some of these results are doubtful; see the notes after them.", "values": {"filled_shells": {"At 6p": {"electrons_per_atom": 5.7, "centre_eV": -0.88, "lower_mark_eV": -2.9, "upper_mark_eV": -0.3}, "Br 4p": {"electrons_per_atom": 5.7, "centre_eV": -2.15, "lower_mark_eV": -3.2, "upper_mark_eV": -1.1}}, "shares_within_0.3_eV_of_the_valence_band_top_percent": {"At 6p": 65, "Br 4p": 33, "the rest": 2}, "shares_within_0.3_eV_of_the_conduction_band_bottom_percent": {"Br 4p": 2, "At 6p": 1, "the rest": 97}, "shares_of_the_highest_filled_state_percent": {"At 6p": 65, "Br 4p": 34, "the rest": 1}, "shares_of_the_lowest_empty_state_percent": {"the rest": 100}}, "structure": {"cell": {"a": 6.895, "b": 11.964, "c": 6.874, "beta": 109.33}, "sites": [["Li", "4i", 0.2732, 0, 0.7443], ["Li", "8j", 0.2368, 0.3219, 0.743], ["At", "2a", 0, 0, 0], ["Br", "2d", 0, 0.5, 0.5], ["Br", "4g", 0, 0.334, 0], ["Br", "4h", 0, 0.1698, 0.5]], "relaxed_in": "r²SCAN", "starting_structure": "a guess, made by putting other elements into another crystal's structure, with its cell estimated from like compounds, by learned potentials and a fit to DFT's volumes"}, "ground_state": {"method": "r²SCAN", "program": "our DFT code", "energy_above_hull_meV_per_atom": 29, "magnetic_order": "none"}, "notes_on_the_results": {"notes": ["The rest of the states lies in shells that aren't named, such as most elements' outer s, or in no orbital, as between the atoms. At the conduction-band bottom it is so large that the named shells are a poor description. Most metals' empty p shells aren't projected on, so their neighbours' counts and shares take in part of that weight."]}, "run_times": {"this_property": ["Our DFT code, r²SCAN single point with density of states (12 atoms, 100 k-points, 900-point k-mesh for the density of states): 17 s on 16 vCPUs (AMD EPYC)."]}}